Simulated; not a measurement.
{"material": "Fd-3m NdMg₂(110) on Ia-3d Gd₃Ga₅O₁₂(110)", "family": "metals on semiconductors and insulators", "design": {"substrate": "Gd3Ga5O12", "film": "NdMg2", "fit": 1}, "method": "One abrupt interface between two stoichiometric slabs in vacuum, at 0 K, with the film strained to the substrate. Indices are on the axes of each space group's standard setting. Each crystal was relaxed beforehand in r²SCAN+rVV10 in VASP. The learned potential PET-MAD ranked its faces and endings, and with D3 chose the arrangement, and but for magnetic metals and some other magnets set the film's thinning and inner displacements and each slab's far face, which DFT holds as they are. r²SCAN+rVV10 in our DFT code (PAW, 480 eV, dipole correction) relaxed up to 6 Å on each side of the interface, and the same atoms of each slab alone, for up to three pairs of endings. The values are those of the pair with the highest work of separation less the cost of its two cuts, which is the potential's less what the bare slabs gain in DFT. Band edges are those of the unstrained bulk crystals in HSE06, plus any spin–orbit shift from r²SCAN in VASP, lined up by the atoms' potentials in each slab's middle, and followed to the interface along any field there.", "check_against_measurements": {"summary": "The barriers were compared with published measurements on 249 pairs, whatever face was measured and with a pair's two barriers related by its measured gap, and were 0.45 eV off for electrons and 0.53 for holes (root mean square), with the largest misses on wide gaps. Their differences between two substrates under one metal beat predicting none, though for electrons only narrowly without the gaps of over 5 eV, but those between two metals on one substrate didn't: they were 0.44 eV off against 0.38, though 70% of those measured at 0.2 eV or more had the right sign. The works were compared with those of 62 pairs, mostly from liquid drops on ceramics or glass and then raised by 28% (the median by which the solid metals' calculated surface energies exceed their liquids' measured surface tensions), and were 0.76 J/m² too high on average, most of all on nitrides, SiC and diamond, and their differences were worse than predicting none (1.04 against 0.54 J/m²). The dipole is unchecked. Where two metals' barriers were calculated to differ by 0.65 eV or more, the measured difference was typically a third of that, so a ranking of metals is the calculation's, and may not hold in real contacts. The 25 electron barriers that were calculated at 0.6 eV or less, with 1.5 eV or more for holes, were 0.5 eV too low on average. About a fifth of the library was added after this comparison: most of its magnets, ordered alloys and semimetals, every crystal of over 24 atoms, and those with Pr, Nd or a noble gas. Eleven electron barriers with those metals, seven of them Cr's, were then 0.77 eV off, or 0.43 without Cr on BN, which was 2.2 eV too low. Three more were stopped unfinished.", "properties": {"electron barrier": {"bar": "missed, with an error in a change of substrate of 0.63 eV, against a bar of 0.40 and 1.31 for predicting no change", "least_change_taken_as_resolved": "0.65 eV"}, "hole barrier": {"bar": "missed, with an error in a change of substrate of 0.80 eV, against a bar of 0.40 and 1.71 for predicting no change", "least_change_taken_as_resolved": "0.8 eV"}}, "failed": {"a barrier's change between two metals on one substrate": "an error of 0.44 eV, against a bar of 0.40 and 0.38 for predicting no change", "work of separation": "an error in a change of 1.04 J/m², against a bar of 0.45 and 0.54 for predicting no change"}}, "known_limit": "Against measurements of liquid metals on crystals with a gap, this method's works of separation did worse than predicting no change. They are those of ideal, clean faces, and can be many times the measured ones, above all on diamond, SiC and nitrides. Where our DFT code holds a lanthanide's 4f shell in the core, it uses pslibrary's PAW files with an added f projector. That projector was set by agreement with VASP, so a repeat in VASP isn't wholly independent.", "warnings": ["The 4f electrons of Nd and Gd are held in the core, as for a trivalent atom, by pslibrary's PAW files with an added f projector that was set by agreement with VASP.", "Only those faces of Gd₃Ga₅O₁₂ that have small cells were tried, so it may have one of lower energy.", "Nothing tests how far the two crystals would react in time, or whether this interface could be grown. Other faces, endings or oxygen contents can give very different values."], "caution": "Some of these results are doubtful; see the notes after them.", "substrate": {"formula": "Gd3Ga5O12", "space_group": "Ia-3d", "lattice_lengths_A": [12.321, 12.321, 12.321], "face": "(110)", "cells_in_the_ending": 1, "outer_planes_before_relaxing": "O, GdGa at 0.4 Å, O₃ at 0.9 Å, Gd₂Ga₂O₄ at 1.6 Å (the cut goes through a plane of O₄, and leaves it partly filled, with O)", "on_the_relaxed_bare_face": "each element's outermost atom lies at a depth of 0.0 Å for O, 0.7 Å for Gd and 0.7 Å for Ga", "hse06_gap_eV": 5.2, "r2scan_rvv10_gap_without_spin_orbit_coupling_eV": 4.09, "spin_orbit_coupling_included": true, "bare_ionisation_energy_eV": 6.67, "bare_electron_affinity_eV": 1.47}, "film": {"formula": "NdMg2", "space_group": "Fd-3m", "lattice_lengths_A": [8.653, 8.653, 8.653], "face": "(110)", "cells_in_the_ending": 1, "outer_planes_before_relaxing": "Nd₂Mg₂, Mg₂ at 1.5 Å", "on_the_relaxed_bare_face": "each element's outermost atom lies at a depth of 0.0 Å for Mg and 0.1 Å for Nd", "note": "The lattice lengths are the unstrained crystal's, and the bare levels the strained film's.", "bare_work_function_eV": 3.23}, "fit": "2 cells of NdMg₂(110) on 1 of Gd₃Ga₅O₁₂(110), with [1-12] along [1-1-1], in 107.3 Å² and 248 atoms; the film is strained by +0.7% and +0.7% in the plane and −0.5% along its normal", "values": {"electron_barrier_eV": 1.02, "hole_barrier_eV": 4.18, "work_of_separation_J_per_m2": 2.76, "shortest_distance_across_A": 2.02, "interface_dipole_eV": 0.74}, "standard_errors": {}, "definitions": {"electron_barrier_eV": "The substrate's conduction edge less the Fermi level.", "hole_barrier_eV": "The Fermi level less the substrate's valence edge.", "work_of_separation_J_per_m2": "The energy to part the interface into two relaxed slabs, with the film still strained.", "shortest_distance_across_A": "The shortest distance between an atom of the substrate and one of the film.", "interface_dipole_eV": "How far joining raises the film's levels against the substrate's, from where a common vacuum level puts them."}, "search": ["the learned potential PET-MAD, with D3's dispersion, relaxed 32 placings of 3 pairs of endings, and has a work of separation of 2.81 J/m² for this one", "Gd₃Ga₅O₁₂ ends, before relaxing and in one cell of its face, in O, GdGa at 0.4 Å, O₃ at 0.9 Å, Gd₂Ga₂O₄ at 1.6 Å (the cut goes through a plane of O₄, and leaves it partly filled, with O)", "NdMg₂ ends, before relaxing and in one cell of its face, in Nd₂Mg₂, Mg₂ at 1.5 Å", "the potential has no spin, and was given Y in place of Gd and La in place of Nd"], "other_endings": ["in the same DFT with NdMg₂ ending in Mg, Nd₂Mg₂ at 1.5 Å (the cut goes through a plane of Mg₂, and leaves it partly filled, with Mg), which ranks 0.36 J/m² behind: electron barrier 0.70 eV, hole barrier 4.50 eV, dipole +1.40 eV and work of separation 2.40 J/m², with a bare work function of 3.57 eV for NdMg₂ and Mg–O nearest across (its joined cell's furthest atom, of Nd, moved 2.16 Å; less sure, for a field in a slab, a rearranged joined cell and the start of a reaction or of mixing)", "in the same DFT with NdMg₂ ending in Mg₂, Nd₂Mg₂ at 1.5 Å, which ranks 0.46 J/m² behind: electron barrier 1.16 eV, hole barrier 4.04 eV, dipole +1.01 eV and work of separation 2.30 J/m², with a bare work function of 3.64 eV for NdMg₂ and Mg–O nearest across (its joined cell's furthest atom, of Mg, moved 0.94 Å; less sure, for the start of a reaction or of mixing)"], "bonding": "shortest distance across 2.02 Å (Mg–O, the film's atom first); contacts within 1.17 times their covalent radii and 0.7 Å of both atoms' shortest: Mg–O 2.8 per nm² at 2.02–2.08 Å, Nd–O 8.4 per nm² at 2.30–2.74 Å, Mg–Ga 1.9 per nm² at 2.62–2.84 Å, Nd–Ga 0.9 per nm² at 2.94 Å, Mg–Gd 2.8 per nm² at 3.17–3.69 Å", "structure": {"cell_A": [[10.67, 0.0, 0.0], [-3.557, 10.06, 0.0], [0.0, 0.0, 48.0]], "symbols": "O Gd Ga O O O Gd Gd Ga Ga O O O O O O O O Ga Ga Ga Ga O O O O O O O O Gd Gd Ga Ga O O O O Gd Gd Ga Ga O O O O Gd Gd Ga Ga O O O O O O O O Ga Ga Ga Ga O O O O O O O O Gd Gd Ga Ga O O O O Gd Gd Ga Ga O O O O Gd Gd Ga Ga O O O O O O O O Ga Ga Ga Ga O O O O O O O O Gd Gd Ga Ga O O O O Gd Gd Ga Ga O O O O Gd Gd Ga Ga O O O O O O O O Ga Ga Ga Ga O O O O O O O O Gd Gd Ga Ga O O O O Gd Gd Ga Ga O O O O Gd Gd Ga Ga O O O O O O O O Ga Ga Ga Ga O O O O O O O O Gd Gd Ga Ga O O O Gd Ga O Mg Mg Nd Nd Mg Mg Mg Mg Nd Nd Mg Mg Mg Mg Nd Nd Mg Mg Mg Mg Nd Nd Mg Mg Mg Mg Nd Nd Mg Mg Mg Mg Nd Nd Mg Mg Mg Mg Nd Nd Mg Mg Mg Mg Nd Nd Mg Mg", "substrate_atoms": 200, "positions_from_the_learned_potential_A": [[2.56, 2.53, 7.01], [6.32, 5.04, 7.71], [4.1, 2.23, 7.71], [5.38, 1.04, 7.81], [2.32, 5.17, 8.08], [-0.43, 5.06, 8.01], [0.99, 3.29, 8.3], [0.98, 6.77, 8.54], [4.29, 8.15, 8.69], [8.16, 1.79, 8.62], [9.82, 1.32, 8.27], [2.63, 8.53, 8.36], [7.59, 6.22, 8.77], [4.85, 3.75, 8.64], [4.89, 6.44, 8.68], [7.63, 3.52, 8.63], [0.24, 8.87, 9.25], [1.49, 1.21, 9.36], [-0.01, 0.18, 9.64], [-1.66, 5.09, 9.45], [3.52, 5.0, 9.5], [1.76, 10.02, 9.37], [7.11, 1.03, 9.88], [5.54, 8.97, 9.67], [2.28, 3.66, 10.27], [-0.49, 6.43, 10.32], [-0.56, 3.7, 10.34], [2.34, 6.36, 10.4], [-2.67, 8.69, 10.53], [4.42, 1.46, 10.54], [6.35, 6.92, 10.57], [6.22, 3.09, 10.62], [2.61, 1.88, 10.62], [-0.85, 8.24, 10.54], [4.83, 4.97, 11.0], [7.64, 5.02, 11.05], [2.27, 9.33, 11.29], [10.12, 0.77, 11.37], [0.89, 5.03, 11.68], [7.97, 0.0, 11.78], [2.67, 7.58, 11.72], [9.74, 2.55, 11.71], [4.48, 7.76, 12.06], [7.96, 2.33, 12.11], [-0.49, 8.73, 12.31], [2.25, 1.33, 12.34], [4.44, 0.62, 12.74], [-2.65, 9.42, 12.78], [8.01, 5.63, 12.75], [4.44, 4.42, 12.73], [5.45, 2.86, 12.78], [7.01, 7.2, 12.77], [0.12, 3.26, 13.03], [1.66, 6.8, 13.03], [-0.87, 5.91, 13.13], [2.65, 4.15, 13.13], [5.8, 9.47, 13.62], [6.64, 0.59, 13.62], [7.11, 2.51, 13.85], [1.78, 2.51, 13.85], [5.34, 7.54, 13.85], [0.0, 7.54, 13.85], [4.87, 5.62, 14.09], [7.58, 4.44, 14.09], [0.87, 9.18, 14.58], [0.91, 0.88, 14.58], [3.43, 1.77, 14.67], [-1.66, 8.29, 14.67], [8.77, 2.18, 14.91], [3.68, 7.88, 14.91], [-0.89, 4.4, 14.94], [2.67, 5.66, 14.94], [2.67, 9.43, 14.94], [9.78, 0.63, 14.94], [0.47, 6.38, 15.4], [1.31, 3.68, 15.4], [6.21, 7.36, 15.63], [6.24, 2.7, 15.63], [2.67, 0.0, 16.03], [6.22, 5.03, 16.03], [-2.67, 7.54, 16.03], [4.45, 2.51, 16.03], [8.42, 5.79, 16.43], [4.03, 4.27, 16.43], [9.42, 0.05, 16.66], [3.03, 10.01, 16.66], [4.45, 8.17, 17.12], [8.0, 1.89, 17.12], [0.89, 3.14, 17.12], [0.89, 6.92, 17.12], [2.69, 6.48, 17.15], [-0.91, 3.58, 17.15], [4.08, 1.31, 17.39], [-2.3, 8.75, 17.39], [1.25, 1.37, 17.48], [0.52, 8.69, 17.48], [7.24, 3.95, 17.97], [5.21, 6.11, 17.97], [3.56, 5.03, 18.21], [5.34, 0.0, 18.21], [0.0, 0.0, 18.21], [-1.78, 5.03, 18.21], [-0.12, 6.11, 18.44], [1.9, 3.95, 18.44], [5.86, 8.69, 18.94], [6.59, 1.37, 18.94], [3.03, 8.75, 19.03], [9.42, 1.31, 19.03], [4.43, 3.58, 19.26], [8.02, 6.48, 19.26], [2.67, 1.89, 19.3], [-0.89, 8.17, 19.3], [6.22, 6.92, 19.3], [6.22, 3.14, 19.3], [-2.3, 10.01, 19.76], [4.08, 0.05, 19.76], [-1.31, 4.27, 19.99], [3.09, 5.79, 19.99], [8.0, 0.0, 20.39], [0.89, 5.03, 20.39], [-0.89, 2.51, 20.39], [2.67, 7.54, 20.39], [0.91, 2.7, 20.78], [0.87, 7.36, 20.78], [6.64, 3.68, 21.02], [5.8, 6.38, 21.02], [8.0, 5.66, 21.48], [4.45, 4.4, 21.48], [4.45, 0.63, 21.48], [-2.67, 9.43, 21.48], [-1.66, 7.88, 21.51], [3.43, 2.18, 21.51], [3.68, 8.29, 21.74], [8.77, 1.77, 21.74], [6.24, 0.88, 21.84], [6.21, 9.18, 21.84], [2.25, 4.44, 22.33], [-0.47, 5.62, 22.33], [0.0, 7.54, 22.56], [5.34, 7.54, 22.56], [1.78, 2.51, 22.56], [7.11, 2.51, 22.56], [1.31, 0.59, 22.8], [0.47, 9.47, 22.8], [7.98, 4.15, 23.29], [4.46, 5.91, 23.29], [6.99, 6.8, 23.38], [5.46, 3.26, 23.38], [1.65, 7.22, 23.69], [0.11, 2.86, 23.66], [2.67, 9.41, 23.58], [9.79, 0.63, 23.61], [-0.88, 4.41, 23.65], [2.65, 5.67, 23.66], [7.62, 1.34, 24.06], [4.84, 8.72, 24.1], [2.62, 2.31, 24.36], [-0.87, 7.73, 24.36], [6.23, 5.02, 24.64], [-0.91, 10.05, 24.68], [4.4, 2.54, 24.68], [-2.65, 7.54, 24.72], [4.84, 0.77, 24.97], [-3.06, 9.28, 25.15], [2.29, 5.1, 25.39], [-0.5, 4.99, 25.39], [0.93, 3.1, 25.84], [0.82, 6.92, 25.92], [4.42, 8.11, 25.76], [8.07, 1.92, 25.72], [9.83, 1.42, 25.86], [2.64, 8.59, 25.94], [7.65, 6.29, 26.06], [4.83, 3.73, 26.02], [4.82, 6.37, 26.16], [7.69, 3.66, 26.19], [0.12, 9.04, 26.62], [1.68, 1.07, 26.72], [-3.48, 10.04, 26.94], [-1.67, 5.06, 26.94], [3.55, 5.03, 26.91], [5.25, 0.11, 26.68], [6.96, 1.02, 26.9], [5.55, 8.81, 27.07], [2.42, 3.57, 27.61], [-0.68, 6.62, 27.77], [-0.33, 3.82, 27.76], [2.15, 6.16, 27.86], [-2.67, 8.64, 28.19], [4.6, 1.45, 27.92], [6.34, 6.75, 27.81], [6.17, 3.22, 27.81], [2.68, 1.72, 28.24], [-0.7, 8.64, 28.29], [4.87, 4.97, 28.42], [7.81, 4.96, 28.55], [9.92, 0.79, 28.71], [4.39, 9.99, 28.54], [1.18, 4.61, 28.75], [7.17, 1.93, 29.42], [1.14, 4.41, 40.99], [6.24, 4.59, 40.99], [3.68, 2.63, 39.49], [0.14, 1.35, 39.49], [7.24, 1.99, 39.53], [9.03, 4.5, 39.53], [6.35, 4.51, 37.97], [1.04, 4.49, 37.98], [9.04, 2.62, 36.47], [-1.65, 6.4, 36.47], [5.47, 7.02, 36.44], [3.69, 4.5, 36.44], [1.0, 4.5, 34.88], [6.41, 4.51, 34.95], [7.25, 7.68, 33.38], [3.64, 6.37, 33.46], [7.23, 2.02, 33.39], [9.06, 4.49, 33.25], [6.38, 4.59, 31.96], [1.07, 4.64, 31.66], [9.27, 2.84, 29.68], [-1.66, 6.45, 30.07], [5.36, 7.23, 30.79], [3.98, 4.55, 30.2], [4.69, 9.44, 40.99], [-0.87, 9.62, 40.99], [7.24, 7.66, 39.49], [3.7, 6.38, 39.49], [0.13, 7.02, 39.53], [1.91, 9.53, 39.53], [-0.77, 9.54, 37.97], [4.6, 9.52, 37.98], [1.93, 7.65, 36.47], [5.46, 1.37, 36.47], [1.92, 1.99, 36.44], [7.25, 9.53, 36.44], [4.56, 9.54, 34.93], [-0.76, 9.52, 34.93], [3.75, 2.69, 33.4], [0.1, 1.37, 33.38], [0.14, 7.0, 33.33], [1.86, 9.5, 33.41], [-0.89, 9.43, 31.91], [4.49, 9.59, 31.95], [1.93, 7.43, 29.83], [5.12, 1.04, 30.3], [1.95, 2.06, 30.75], [-3.32, 9.58, 29.94]], "relaxed_positions_A": [[2.56, 2.53, 7.01], [6.32, 5.04, 7.71], [4.1, 2.23, 7.71], [5.38, 1.04, 7.81], [2.32, 5.17, 8.08], [-0.43, 5.06, 8.01], [0.99, 3.29, 8.3], [0.98, 6.77, 8.54], [4.29, 8.15, 8.69], [8.16, 1.79, 8.62], [9.82, 1.32, 8.27], [2.63, 8.53, 8.36], [7.59, 6.22, 8.77], [4.85, 3.75, 8.64], [4.89, 6.44, 8.68], [7.63, 3.52, 8.63], [0.24, 8.87, 9.25], [1.49, 1.21, 9.36], [-0.01, 0.18, 9.64], [-1.66, 5.09, 9.45], [3.52, 5.0, 9.5], [1.76, 10.02, 9.37], [7.11, 1.03, 9.88], [5.54, 8.97, 9.67], [2.28, 3.66, 10.27], [-0.49, 6.43, 10.32], [-0.56, 3.7, 10.34], [2.34, 6.36, 10.4], [-2.67, 8.69, 10.53], [4.42, 1.46, 10.54], [6.35, 6.92, 10.57], [6.22, 3.09, 10.62], [2.61, 1.88, 10.62], [-0.85, 8.24, 10.54], [4.83, 4.97, 11.0], [7.64, 5.02, 11.05], [2.27, 9.33, 11.29], [10.12, 0.77, 11.37], [0.89, 5.03, 11.68], [7.97, 0.0, 11.78], [2.67, 7.58, 11.72], [9.74, 2.55, 11.71], [4.48, 7.76, 12.06], [7.96, 2.33, 12.11], [-0.49, 8.73, 12.31], [2.25, 1.33, 12.34], [4.44, 0.62, 12.74], [-2.65, 9.42, 12.78], [8.01, 5.63, 12.75], [4.44, 4.42, 12.73], [5.45, 2.86, 12.78], [7.01, 7.2, 12.77], [0.12, 3.26, 13.03], [1.66, 6.8, 13.03], [-0.87, 5.91, 13.13], [2.65, 4.15, 13.13], [5.8, 9.47, 13.62], [6.64, 0.59, 13.62], [7.11, 2.51, 13.85], [1.78, 2.51, 13.85], [5.34, 7.54, 13.85], [0.0, 7.54, 13.85], [4.87, 5.62, 14.09], [7.58, 4.44, 14.09], [0.87, 9.18, 14.58], [0.91, 0.88, 14.58], [3.43, 1.77, 14.67], [-1.66, 8.29, 14.67], [8.77, 2.18, 14.91], [3.68, 7.88, 14.91], [-0.89, 4.4, 14.94], [2.67, 5.66, 14.94], [2.67, 9.43, 14.94], [9.78, 0.63, 14.94], [0.47, 6.38, 15.4], [1.31, 3.68, 15.4], [6.21, 7.36, 15.63], [6.24, 2.7, 15.63], [2.67, 0.0, 16.03], [6.22, 5.03, 16.03], [-2.67, 7.54, 16.03], [4.45, 2.51, 16.03], [8.42, 5.79, 16.43], [4.03, 4.27, 16.43], [9.42, 0.05, 16.66], [3.03, 10.01, 16.66], [4.45, 8.17, 17.12], [8.0, 1.89, 17.12], [0.89, 3.14, 17.12], [0.89, 6.92, 17.12], [2.69, 6.48, 17.15], [-0.91, 3.58, 17.15], [4.08, 1.31, 17.39], [-2.3, 8.75, 17.39], [1.25, 1.37, 17.48], [0.52, 8.69, 17.48], [7.24, 3.95, 17.97], [5.21, 6.11, 17.97], [3.56, 5.03, 18.21], [5.34, 0.0, 18.21], [0.0, 0.0, 18.21], [-1.78, 5.03, 18.21], [-0.12, 6.11, 18.44], [1.9, 3.95, 18.44], [5.86, 8.69, 18.94], [6.59, 1.37, 18.94], [3.03, 8.75, 19.03], [9.42, 1.31, 19.03], [4.43, 3.58, 19.26], [8.02, 6.48, 19.26], [2.67, 1.89, 19.3], [-0.89, 8.17, 19.3], [6.22, 6.92, 19.3], [6.22, 3.14, 19.3], [-2.3, 10.01, 19.76], [4.08, 0.05, 19.76], [-1.31, 4.27, 19.99], [3.09, 5.79, 19.99], [8.0, 0.0, 20.39], [0.89, 5.03, 20.39], [-0.89, 2.51, 20.39], [2.67, 7.54, 20.39], [0.91, 2.7, 20.78], [0.87, 7.36, 20.78], [6.64, 3.68, 21.02], [5.8, 6.38, 21.02], [8.0, 5.66, 21.48], [4.45, 4.4, 21.48], [4.45, 0.63, 21.48], [-2.67, 9.43, 21.48], [-1.66, 7.88, 21.51], [3.43, 2.18, 21.51], [3.68, 8.29, 21.74], [8.77, 1.77, 21.74], [6.24, 0.88, 21.84], [6.21, 9.18, 21.84], [2.25, 4.44, 22.33], [-0.47, 5.62, 22.33], [0.0, 7.54, 22.56], [5.34, 7.54, 22.56], [1.78, 2.51, 22.56], [7.11, 2.51, 22.56], [1.31, 0.59, 22.8], [0.47, 9.47, 22.8], [7.98, 4.15, 23.29], [4.46, 5.91, 23.29], [6.99, 6.8, 23.38], [5.46, 3.26, 23.38], [1.63, 7.21, 23.66], [0.12, 2.87, 23.64], [2.64, 9.43, 23.67], [9.8, 0.62, 23.65], [-0.88, 4.42, 23.67], [2.65, 5.67, 23.67], [7.61, 1.37, 24.07], [4.86, 8.71, 24.09], [2.65, 2.32, 24.34], [-0.88, 7.73, 24.34], [6.23, 5.02, 24.68], [-0.9, 10.06, 24.75], [4.44, 2.49, 24.72], [-2.66, 7.55, 24.73], [4.86, 0.74, 25.12], [-3.08, 9.29, 25.18], [2.31, 5.11, 25.39], [-0.51, 5.0, 25.39], [0.94, 3.12, 25.87], [0.82, 6.91, 25.96], [4.43, 8.09, 25.76], [8.05, 1.95, 25.74], [9.82, 1.44, 25.87], [2.65, 8.53, 25.91], [7.67, 6.31, 26.08], [4.81, 3.73, 26.03], [4.83, 6.35, 26.17], [7.69, 3.69, 26.21], [0.06, 9.03, 26.66], [1.66, 1.07, 26.74], [-3.51, 10.07, 26.97], [-1.67, 5.06, 26.97], [3.55, 5.03, 26.93], [5.25, -0.0, 26.95], [6.96, 1.07, 26.91], [5.54, 8.82, 27.05], [2.43, 3.58, 27.64], [-0.73, 6.62, 27.81], [-0.32, 3.84, 27.79], [2.12, 6.15, 27.86], [-2.71, 8.67, 28.2], [4.54, 1.58, 27.95], [6.36, 6.77, 27.86], [6.16, 3.23, 27.87], [2.64, 1.73, 28.27], [-0.76, 8.6, 28.31], [4.83, 5.0, 28.45], [7.85, 4.95, 28.61], [9.92, 0.81, 28.7], [4.34, 9.98, 28.56], [1.19, 4.59, 28.8], [7.17, 1.91, 29.45], [1.12, 4.42, 40.93], [6.23, 4.59, 40.93], [3.67, 2.63, 39.43], [0.13, 1.35, 39.43], [7.23, 1.99, 39.47], [9.02, 4.5, 39.47], [6.33, 4.52, 37.91], [1.03, 4.5, 37.92], [9.03, 2.62, 36.41], [-1.67, 6.4, 36.41], [5.46, 7.03, 36.38], [3.68, 4.51, 36.38], [0.98, 4.5, 34.82], [6.4, 4.51, 34.89], [7.25, 7.68, 33.39], [3.55, 6.36, 33.42], [7.23, 2.02, 33.35], [9.05, 4.48, 33.19], [6.38, 4.6, 31.89], [1.04, 4.62, 31.63], [9.26, 2.84, 29.65], [-1.65, 6.44, 30.09], [5.32, 7.22, 30.81], [3.92, 4.55, 30.2], [4.68, 9.45, 40.93], [-0.88, 9.62, 40.93], [7.23, 7.66, 39.43], [3.69, 6.38, 39.43], [0.12, 7.02, 39.47], [1.9, 9.53, 39.47], [-0.78, 9.55, 37.91], [4.59, 9.53, 37.92], [1.91, 7.65, 36.41], [5.45, 1.37, 36.41], [1.9, 2.0, 36.38], [7.24, 9.54, 36.38], [4.54, 9.54, 34.9], [-0.77, 9.53, 34.89], [3.8, 2.69, 33.38], [0.07, 1.37, 33.35], [0.11, 7.01, 33.26], [1.84, 9.52, 33.34], [-0.93, 9.44, 31.9], [4.49, 9.6, 31.95], [1.96, 7.43, 29.78], [5.08, 1.0, 30.22], [1.89, 2.04, 30.76], [-3.33, 9.6, 29.95]], "largest_force_eV_per_A": 0.075}, "notes_on_the_results": {"warnings": ["Gd₃Ga₅O₁₂'s bare levels, and so the dipole, are those of its partly filled plane, and may be far from a real surface's. So may the line-up, where the crystals hardly bond.", "The joined cell has rearranged, moving an atom of Ga in Gd₃Ga₅O₁₂ by 3.0 Å, and another search could end elsewhere.", "The crystals have begun to react or mix, and the values include that. These atoms have lost at least half of their shortest bonds to their own crystal, and are bonded to the other: 1 O of Gd₃Ga₅O₁₂ (from Ga to Mg) and 1 O of Gd₃Ga₅O₁₂ (from Ga to Nd)."]}, "run_times": ["structure search with the learned potential PET-MAD and D3 (248 atoms): 807 s on 16 vCPUs (Intel Xeon).", "r²SCAN+rVV10 potentials and edges of a bulk crystal in our DFT code (80 atoms): 51 s on 16 vCPUs (Intel Xeon).", "HSE06 band edges of a bulk crystal in our DFT code (80 atoms): 494 s on 60 vCPUs (AMD EPYC).", "r²SCAN+rVV10 relaxation of a slab in our DFT code, 9 runs (200 to 248 atoms): 1,569 to 6,411 s each on 16 vCPUs (AMD EPYC, Intel Xeon).", "r²SCAN+rVV10 single point of a slab in our DFT code, 4 runs (200 to 248 atoms): 476 to 2,596 s each on 60 vCPUs (AMD EPYC).", "r²SCAN+rVV10 relaxation of a slab in our DFT code, 3 runs (48 atoms): 59 to 79 s each on 16 vCPUs (AMD EPYC).", "r²SCAN+rVV10 single point of a slab in our DFT code, 3 runs (48 atoms): 57 to 93 s each on 16 vCPUs (AMD EPYC)."]}